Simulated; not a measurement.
{"series": "incorporation of an adatom, as the crystal changes (dopant: Mg; its sublattice: cation sites; face: (11-20); cover: none)", "what_changes": "the crystal", "about": "These values are gathered from the members' own records, and the series may have further members that aren't given here. A pair of members is compared in the methods that have both. The methods disagree on it if two put it in opposite orders, each by more than any stated margin, and it's otherwise too close to tell if one is within that margin. Signs are counted likewise. A percentage is null where the mean size is within the margin. Agreement between methods doesn't show that they're right.", "quantities": [{"quantity": "the incorporation energy, in eV", "methods_and_checks": ["Plane-wave PAW DFT on slabs in the DFT code, with no zero-point terms. A learned potential proposed the structures, r²SCAN+rVV10 converged them, and any other method is a single point on those. This sort of energy hasn't been checked against measurements. RPBE has no dispersion term, so can put a state that dispersion binds, as it does a large adsorbed molecule, far too high. The methods' agreement is therefore also counted without it."], "members": [{"member": "AlN", "r²SCAN+rVV10": 0.6, "HSE06-D3(BJ)": 0.64, "rev-vdW-DF2": 0.57, "RPBE": 0.52, "ωB97M-V": 0.54}, {"member": "GaN", "r²SCAN+rVV10": -0.78, "HSE06-D3(BJ)": -0.74, "rev-vdW-DF2": -0.8, "RPBE": -0.87, "ωB97M-V": -0.83}, {"member": "InN", "r²SCAN+rVV10": -1.21, "HSE06-D3(BJ)": -1.24, "rev-vdW-DF2": -1.23, "RPBE": -1.32}], "agreement": {"margin": 0.03, "all methods but RPBE": {"on_each_member's_sign": {"agree": 3, "disagree": 0}, "on_each_pair's_order": {"agree": 3, "disagree": 0}}, "all methods": {"on_each_member's_sign": {"agree": 3, "disagree": 0}, "on_each_pair's_order": {"agree": 3, "disagree": 0}}, "HSE06-D3(BJ) against r²SCAN+rVV10": {"on_each_member's_sign": {"agree": 3, "disagree": 0}, "on_each_pair's_order": {"agree": 3, "disagree": 0}, "mean_difference": 0.0167, "mean_absolute_difference_as_percent_of_the_mean_size": 4.2, "mean_absolute_difference_in_changes_between_members_as_percent_of_their_mean_size": 3.9}, "rev-vdW-DF2 against r²SCAN+rVV10": {"on_each_member's_sign": {"agree": 3, "disagree": 0}, "on_each_pair's_order": {"agree": 3, "disagree": 0}, "mean_difference": -0.0233, "mean_absolute_difference_as_percent_of_the_mean_size": 2.7, "mean_absolute_difference_in_changes_between_members_as_percent_of_their_mean_size": 0.6}, "ωB97M-V against r²SCAN+rVV10": {"on_each_member's_sign": {"agree": 2, "disagree": 0}, "on_each_pair's_order": {"agree": 1, "disagree": 0}, "mean_difference": -0.055, "mean_absolute_difference_as_percent_of_the_mean_size": 8.0, "mean_absolute_difference_in_changes_between_members_as_percent_of_their_mean_size": 0.7}, "RPBE against r²SCAN+rVV10": {"on_each_member's_sign": {"agree": 3, "disagree": 0}, "on_each_pair's_order": {"agree": 3, "disagree": 0}, "mean_difference": -0.0933, "mean_absolute_difference_as_percent_of_the_mean_size": 10.8, "mean_absolute_difference_in_changes_between_members_as_percent_of_their_mean_size": 1.7}}}]}